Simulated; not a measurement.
{"formula": "Ca2SmTaO6", "space_group": "Pc", "property": "band gap", "method": {"name": "HSE06, without phonons or spin–orbit coupling, but for the values that name the coupling", "program": "our DFT code"}, "notes": ["HSE06's band edges were sought on its k-mesh, at points where the ground state's bands lie at or near their edges, and where its own levels pointed to a narrower gap. So a place that symmetry doesn't fix is usually taken from those bands, and is only rough.", "Real 4f levels can lie within the gap, and absorb light below it.", "Coordinates of k are in the reciprocal axes of the conventional cell.", "The remaining notes are on the crystal's structure and ground state.", "Sm is calculated as trivalent, with its 4f electrons held in the core, so their moment and levels are left out. Its PAW file is pslibrary's, regenerated with an added f projector that was set by agreement with VASP.", "Sm's empty 4f level may really lie below the conduction band, and narrow the gap.", "The ground state's values with spin–orbit coupling are our DFT code's without it, plus the changes that VASP finds in r²SCAN, since our DFT code can't add it with our PAW files that hold 4f electrons in the core."], "structure": {"cell": {"a": 5.575, "b": 5.876, "c": 9.788, "beta": 124.28}, "sites": [["Ca", "2a", 0, 0.1966, 0], ["Ca", "2a", 0.2292, 0.2441, 0.7454], ["Sm", "2a", 0.4547, 0.3142, 0.489], ["Ta", "2a", 0.7295, 0.2459, 0.2446], ["O", "2a", 0.0823, 0.0765, 0.303], ["O", "2a", 0.3913, 0.4306, 0.1926], ["O", "2a", 0.4943, 0.0396, 0.6714], ["O", "2a", 0.6199, 0.3079, 0.0164], ["O", "2a", 0.8297, 0.1904, 0.4739], ["O", "2a", 0.9831, 0.4743, 0.8207]], "relaxed_in": "r²SCAN", "starting_structure": "a guess, made by putting other elements into another crystal's structure, and relaxing or resizing it with learned potentials"}, "values": {"band_gap_eV": 6.06, "gap_type": "indirect", "valence_top_at": "near k = (0.1, 0.42, 0.19)", "conduction_bottom_at": "Γ", "least_direct_gap_eV": 6.13, "least_direct_gap_at": "Γ", "band_gap_with_spin_orbit_eV": 5.97, "least_direct_gap_with_spin_orbit_eV": 6.02}, "ground_state": {"method": "r²SCAN", "program": "our DFT code", "energy_above_hull_meV_per_atom": 0, "band_gap_eV": 4.92, "band_gap_with_spin_orbit_eV": 4.83, "magnetic_order_without_4f_moments": "none"}, "notes_on_the_results": {"notes": ["The gap with spin–orbit coupling is HSE06's, less the 0.09 eV that the coupling takes from the gap in VASP's r²SCAN on this structure. That is only an estimate. The least direct gap with it is estimated in the same way. The coupling can't be added in our DFT code, since our PAW files with 4f electrons in the core are only scalar-relativistic."], "on_the_method": {"known_error": "In our tests on 35 oxides of early transition metals to which it gave over 4 eV, HSE06's gap was always wider than the measured one, mostly an edge of absorption, by 1.0 eV on average."}}, "run_times": {"this_property": ["Our DFT code, HSE06 single point with band energies (20 atoms, 24 k-points, bands at 9 k-points): 3.2 min on 16 vCPUs (Intel Xeon)."]}}